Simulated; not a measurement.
{"property": "how strain changes a point defect's energies", "host": "silicon", "formula": "Si", "defect": "Bi on a site of Si paired with Ga on a site of Si", "symbol": "Bi_Si–Ga_Si", "method": "Plane-wave PAW DFT, in a supercell of 256 sites with one k-point away from Γ, Gaussian smearing of 0.01 eV and no symmetry, at 0 K and without vibrations, dispersion or spin–orbit coupling. Each charge starts from its own lowest site, structure and spin, which a search of many sites, rebonded shapes and random moves had found in r²SCAN and HSE06, without strain and with an older build. HSE06 relaxed the atoms to 0.005 eV/Å without strain, and to 0.01 at each strain of the series. DD-r²SCAN and r²SCAN each moved the atoms again, without strain. Each method has its own lattice and elastic constants, and its cutoff's middle is 390 eV in HSE06, 450 eV in DD-r²SCAN and 450 eV in r²SCAN. DD-r²SCAN is a dielectric-dependent global hybrid on r²SCAN, whose 8.5% of exact exchange is the inverse of r²SCAN's optical permittivity. G₀W₀ gives only the slope of the host's gap, on r²SCAN's orbitals and lattice and among 6×6×6 k-points, and warned that its gap or screening isn't converged. Each relaxed cell was searched for lower electronic states. A strained one starts from the unstrained structure and magnetic order, so another form may come lower under strain. Dipoles come from the stress less the perfect supercell's, averaged over the defect's own symmetry.", "known_error": "Against measurements, and as a share of their mean size, HSE06 missed the volumes of 12 dopants in Si, Ge, GaAs and diamond by 20% on average, the pressure shifts of 16 levels in Si, Ge, GaAs and InP by 19%, and the traceless dipoles of 6 defects in Si and diamond by 26%, with every clear sign right. Most of those levels' shifts are largely the band's own. No other host was checked, and so no oxide or nitride.", "definitions": "Strain and stress are positive in tension. The conventional cell's a lies along x and its b in the plane of x and y, and tensors are listed as xx, yy, zz, yz, xz and xy. The elastic dipole is minus the formation energy's slope in the strain, with the atoms' chemical potentials fixed. The relaxation volume is that energy's slope in the pressure, where 1 Å³ is 6.24 meV/GPa. It's the crystal's change of volume at a fixed number of sites. An atom's listed neighbours are only its nearest, and may leave out bonds that are over about a tenth longer. Under biaxial strain the crystal is a film on the named plane with a free face, and under uniaxial stress a bar along the named direction with free sides, both by linear elasticity. Slopes are for the printed orientation under each equivalent plane or direction. The series takes at each sign the one that lowers the energy most, as if the defect could turn.", "notes": [], "host_crystal": {"space_group": "Fd-3m", "a_b_c_Å": {"HSE06": [5.439, 5.439, 5.439], "DD-r²SCAN": [5.438, 5.438, 5.438], "r²SCAN": [5.444, 5.444, 5.444]}, "volume_per_atom_Å3": {"HSE06": 20.11, "DD-r²SCAN": 20.1, "r²SCAN": 20.17}, "bulk_modulus_GPa": {"HSE06": 98, "DD-r²SCAN": 99, "r²SCAN": 97}, "elastic_constants_in_HSE06_GPa": {"C11": 169, "C12": 63, "C44": 81}, "band_gap_eV": {"HSE06": 1.14, "DD-r²SCAN": 1.13, "r²SCAN": 0.77}, "gap_under_pressure_meV_per_GPa": {"HSE06": -17.8, "DD-r²SCAN": -17.0, "r²SCAN": -17.7, "G₀W₀": -15.4}}, "states": [{"charge": 0, "net_spin_μB": 0, "structure_in_HSE06": {"point_group_within_0.04_Å": "3m", "in_words": "One Bi has 3 Si at 2.61 Å and 1 Ga at 2.67 Å, and lies on a site of Si, which in the perfect crystal has 4 neighbours at a mean 2.35 Å. One Ga has 3 Si at 2.36 Å and 1 Bi at 2.67 Å, and lies 0.38 Å from a site of Si, which in the perfect crystal has 4 neighbours at a mean 2.35 Å.", "nearest_atoms_Å": ["Bi 0.77 0.77 -0.77", "Ga -0.77 -0.77 0.77", "Si 0.86 -1.98 1.98", "Si -1.98 0.86 1.98", "Si -1.98 -1.98 -0.86", "Si 2.31 2.31 0.67", "Si 2.31 -0.67 -2.31", "Si -0.67 2.31 -2.31"]}, "Bader_charges_and_volumes_in_HSE06": "Bi -0.24 e and 31.7 Å³; Ga +0.25 e and 18.3 Å³", "elastic_dipole_eV": {"HSE06": [11.0, 11.0, 11.0, 0.1, 0.1, -0.1], "DD-r²SCAN": [10.9, 10.9, 10.9, 0.1, 0.1, -0.1], "r²SCAN": [10.8, 10.8, 10.8, 0.1, 0.1, -0.1]}, "relaxation_volume_Å3": {"HSE06": 18.0, "DD-r²SCAN": 17.7, "r²SCAN": 17.9}, "slopes_of_the_formation_energy": {"meV_per_%_of_biaxial_strain": {"(0 0 1), (0 1 0), (1 0 0)": {"HSE06": -138, "DD-r²SCAN": -138, "r²SCAN": -137}}, "meV_per_%_of_strain_under_uniaxial_stress": {"[1 1 0], [1 0 -1], [0 1 -1]": {"HSE06": -63, "DD-r²SCAN": -63, "r²SCAN": -63}, "[1 -1 0], [0 1 1], [1 0 1]": {"HSE06": -66, "DD-r²SCAN": -66, "r²SCAN": -65}}}}], "agreement_of_the_methods": "Each of the defect's volumes and slopes has 3 methods. Of the 4 that aren't close to zero, they agree on every sign, and their range is a median 1% of the largest size.", "series_in_HSE06": {"hydrostatic_pressure": {"volume_change_%": [-1.5, 0.0, 1.5], "pressure_GPa": [1.52, 0.0, -1.42], "band_gap_eV": [1.109, 1.136, 1.162], "charge_0": {"change_in_formation_energy_meV": [166, 0, -163], "mean_distance_from_Bi_to_its_3_nearest_Si_Å": [2.595, 2.606, 2.617], "mean_distance_from_Ga_to_its_3_nearest_Si_Å": [2.349, 2.36, 2.372]}}, "biaxial_strain_on_(0 0 1)_unless_another_is_named": {"strain_%": [-2.0, -1.0, 0.0, 1.0, 2.0], "stress_GPa": [-3.92, -1.9, 0.0, 1.8, 3.49], "volume_change_per_unit_strain": 1.26, "band_gap_eV": [0.89, 1.015, 1.136, 0.965, 0.799], "charge_0": {"change_in_formation_energy_meV": [274, 138, 0, -139, -278], "mean_distance_from_Bi_to_its_3_nearest_Si_Å": [2.587, 2.596, 2.606, 2.615, 2.625], "mean_distance_from_Ga_to_its_3_nearest_Si_Å": [2.342, 2.351, 2.36, 2.37, 2.38]}}, "uniaxial_stress_along_[1 1 0]_unless_another_is_named": {"strain_%": [-1.0, 0.0, 1.0], "stress_GPa": [-1.76, 0.0, 1.7], "volume_change_per_unit_strain": 0.59, "band_gap_eV": [1.027, 1.136, 1.048], "charge_0": {"direction": ["[1 1 0]", null, "[1 -1 0]"], "change_in_formation_energy_meV": [62, 0, -66], "mean_distance_from_Bi_to_its_3_nearest_Si_Å": [2.602, 2.606, 2.611], "mean_distance_from_Ga_to_its_3_nearest_Si_Å": [2.358, 2.36, 2.367]}}}, "run_times": ["HSE06 relaxation and search for lower states of the perfect supercell, in the DFT code (256 atoms): 30 s on one H200.", "HSE06 relaxation and search for lower states, in the DFT code (256 atoms): 39 s on one H100.", "HSE06 relaxations and searches for lower states under strain of the perfect supercell, in the DFT code, 2 runs (256 atoms): 59 to 105 s each on one H100.", "HSE06 relaxations and searches for lower states under strain of the perfect supercell, in the DFT code, 2 runs (256 atoms): 61 to 65 s each on one H200.", "HSE06 relaxations and searches for lower states under strain, in the DFT code (256 atoms): 248 s on one H100.", "DD-r²SCAN relaxation and search for lower states of the perfect supercell, in the DFT code (256 atoms): 47 s on one H200.", "DD-r²SCAN relaxation and search for lower states, in the DFT code (256 atoms): 53 s on one H100.", "r²SCAN relaxation and search for lower states of the perfect supercell, in the DFT code (256 atoms): 158 s on 16 vCPUs (AMD EPYC).", "r²SCAN relaxation and search for lower states, in the DFT code (256 atoms): 241 s on 16 vCPUs (AMD EPYC 9755)."]}